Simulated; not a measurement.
{"property": "cleavage with guests", "host": "Cu", "host_structure": "fcc", "plane": "(1 1 1)", "guest": "S on Cu sites", "coverage": "6.03 per nm², which is 1 in 3 of the plane's own cells", "series": ["The cleavage of fcc Cu on (1 1 1), with guests on Cu sites, 1 in 3 cells", "The cleavage of fcc Cu on (1 1 1), with S on Cu sites"], "definition": "The guests lie in an ordered sheet at the cut. The work of separation is the energy to part the crystal at a cut, per unit area, and so is the sum of the two new faces' energies. The rigid one moves the two sides apart with no atom relaxed, and the traction is its slope with the opening. The relaxed work's change for each guest is the guest's energy on the new face less that in the crystal, which is the segregation energy in Rice and Wang's theory of embrittlement. A negative one weakens the crystal. The number of guests is fixed, as in a fast fracture, and every cell is neutral. The relaxed work takes them from their lowest form in the crystal to their lowest on a face, and the rigid one parts the crystal as it has relaxed around them. The rigid values are those of one cut. The cut one layer further along, or one that leaves the guests on the other half, can be weaker. Other defects of the same atoms in the crystal, such as an interstitial guest beside a vacancy, weren't searched, and may be lower. The z axis is the plane's normal, so a slab's upper face is (1 1 1).", "method": "r²SCAN in VASP 6.6.1 (a patched build), on 21 sites that are 14.4 Å thick, in a cell of 4.38 × 4.38 Å at 60°, with about 12.5 Å of vacuum once they're apart. The learned potential PET-MAD ranked the plane's cuts, of which r²SCAN's lowest was taken, and searched the clean faces for a reconstruction in this cell. It then relaxed the guest from the faces' outermost Cu sites, and from each sort of Cu site in the crystal, in 22 relaxations. r²SCAN relaxed the lowest forms, and every value and structure here is DFT's. In the crystal the plane's lattice and the cell's lean were held, and its height relaxed on the coarser mesh, so the traction at no opening isn't quite zero. The guest was given no moment of its own in its relaxations. Proposed forms in which a layer peels off, or a whole dense plane of a clean face slides onto other sites, were left out, since in a metastable crystal they begin another phase. The slab's middle, with 3 of its atoms, was held as in the crystal. The rest was relaxed on 48 k-points, and the energy is on 144 k-points, with Methfessel–Paxton smearing of 0.3 eV and, where its faces differ, a dipole correction. A relaxation had that only if the slab has a gap and its two vacuum levels differ by over 1 eV. The closed cell has the same points in the plane, and its cut was opened by lengthening its third vector, with fewer points along that as it opens, which can move the curve's tail by up to 3% of the work. All values are from plane waves to 600 eV and the PAW datasets Cu_GW and S_h. Stresses were corrected for the basis's Pulay stress. The clean cells were run without spin. PBEsol, RPBE and r²SCAN+rVV10 repeated the key energies, and the traction at r²SCAN's peak, as single points on its structures, strained to their own lattices, but for r²SCAN+rVV10, which is on r²SCAN's. The other functionals had the starting moments of r²SCAN's magnetic states, and tried no others. Bader's charges are from critic2. Neighbours are listed out to 3.08 Å, or to 1.22 times the nearest one's distance if that is more, and gaps are those on the k-mesh. There is no spin–orbit coupling, zero-point motion or temperature.", "known_errors": "On the cases calculated so far, the main method missed its check against published measurements, most of them taken from abstracts or at second hand: against solutes' measured enthalpies of segregation to elements' surfaces, the sign was right in 63 of 69. The size was off by 85% (0.33 eV) at the median of 30, and typically 1.7 times the measured one, and the order was right in 87% of the pairs whose measurements differ by over 30%. In a few tests, a finer k-mesh, a thicker slab or single points in a second code, our DFT code, moved a guest's change in the relaxed work by about 0.01 eV, or under 1% of its cell's work. A harder search of 9 random cases moved none by over 0.01 eV. Those forms are included, but a face, or a guest on a site, may have a lower one too. The changes in the rigid work and the traction depend far more on the guest's form, and on how it lies to the cut: with N in AlN, two equally low forms give the first as 0.0 and −1.0 eV. ", "change_in_the_relaxed_work_eV_per_guest": {"r2SCAN": -1.64, "PBEsol": -1.34, "RPBE": -1.34, "r2SCAN+rVV10": -1.62}, "agreement_on_that_change": "The methods agree on the sign. They span 0.3 eV, or 20% of their mean size.", "change_in_the_relaxed_work_percent": {"r2SCAN": -50.5, "PBEsol": -39.5, "RPBE": -55.1, "r2SCAN+rVV10": -42.1}, "change_in_the_rigid_work_eV_per_guest": {"r2SCAN": -1.46, "PBEsol": -1.3, "RPBE": -1.18, "r2SCAN+rVV10": -1.47}, "change_in_the_peak_traction_percent": {"r2SCAN": -46.4, "PBEsol": -37.5, "RPBE": -42.9, "r2SCAN+rVV10": -43.3}, "agreement_on_the_traction's_change": "The methods agree on the sign. They span 8.9 percentage points, or 21% of their mean size.", "relaxed_work_of_separation_J_per_m2": {"with_guests": {"r2SCAN": 1.557, "PBEsol": 1.991, "RPBE": 1.0, "r2SCAN+rVV10": 2.16}, "clean": {"r2SCAN": 3.15, "PBEsol": 3.29, "RPBE": 2.23, "r2SCAN+rVV10": 3.73}}, "peak_traction_GPa": {"with_guests": {"r2SCAN": 11.8, "PBEsol": 14.8, "RPBE": 9.88, "r2SCAN+rVV10": 13.6}, "clean": {"r2SCAN": 22.1, "PBEsol": 23.7, "RPBE": 17.3, "r2SCAN+rVV10": 24.0}}, "cut": {"bonds_broken_in_the_cell": "9 Cu–Cu of 2.53 Å", "outermost_atoms": "3 Cu on both faces", "gap_between_its_atomic_planes_ang": 2.06}, "perfect_crystal_r2SCAN": {"space_group": "Fm-3m (225)", "conventional_cell_to_which_the_indices_refer": {"a_ang": 3.573}, "atoms": [{"element": "Cu", "neighbours_ang": "12 Cu at 2.527", "bader_charge_e": 0.0}]}, "guest_in_the_crystal_r2SCAN": {"distance_from_the_cut's_middle_ang": 1.07, "neighbours_ang": "6 Cu at 2.527, 6 Cu at 2.603", "bader_charge_e": -0.7, "expansion_along_the_normal_ang": 0.13, "starts_on_the_coarser_mesh": [{"start": "one of the search's", "ended": "as the one given"}], "structure": {"cell_ang": [[3.79, -2.188, 0.0], [3.79, 2.188, 0.0], [-1.263, 0.729, 14.571]], "atoms_ang": ["Cu 1.254 0.735 1.111", "Cu 2.527 1.459 3.158", "Cu 3.790 2.189 5.218", "Cu 5.055 2.917 7.277", "Cu 6.317 3.648 9.332", "Cu 7.573 4.371 11.383", "Cu 3.797 0.734 1.107", "Cu 5.053 1.458 3.158", "Cu 6.316 2.189 5.213", "Cu 7.580 2.917 7.272", "Cu 8.843 3.647 9.332", "Cu 10.116 4.371 11.379", "Cu 11.369 5.104 13.531", "Cu 6.316 0.721 1.107", "Cu 7.577 1.461 3.157", "Cu 8.843 2.187 5.218", "Cu 10.108 2.918 7.272", "Cu 11.374 3.645 9.333", "Cu 12.634 4.385 11.383", "Cu 13.898 5.107 13.531", "S 8.844 5.106 13.531"]}}, "guest_on_a_face_r2SCAN": {"face": "upper", "height_over_the_host's_outermost_atom_ang": 0.76, "neighbours_ang": "2 Cu at 2.227, 2 Cu at 2.609", "bader_charge_e": -0.68, "work_function_eV": {"upper_face": 5.2, "lower_face": 4.85}, "starts_on_the_coarser_mesh": [{"start": "one of the search's", "ended": "as the one given"}], "structure": {"cell_ang": [[3.79, -2.188, 0.0], [3.79, 2.188, 0.0], [0.0, 0.0, 24.9]], "atoms_ang": ["Cu 1.273 0.716 6.300", "Cu 2.534 1.450 8.339", "Cu 3.798 2.185 10.387", "Cu 5.053 2.918 12.439", "Cu 6.306 3.644 14.493", "Cu 7.574 4.382 16.510", "Cu 3.800 0.719 6.296", "Cu 5.061 1.452 8.333", "Cu 6.318 2.185 10.388", "Cu 7.580 2.918 12.439", "Cu 8.843 3.648 14.481", "Cu 10.102 4.386 16.532", "Cu 11.296 5.141 18.593", "Cu 6.326 0.719 6.296", "Cu 7.588 1.450 8.339", "Cu 8.848 2.187 10.384", "Cu 10.107 2.918 12.439", "Cu 11.372 3.649 14.495", "Cu 12.632 4.384 16.547", "Cu 14.037 5.140 18.601", "S 8.873 4.533 19.360"]}}, "clean_slab_r2SCAN": {"work_function_eV": 4.85, "largest_move_from_the_crystal's_sites_ang": 0.03}, "rigid_opening_with_guests_r2SCAN": {"columns": ["opening_ang", "energy_J_per_m2", "traction_GPa"], "rows": ["0 | 0.0 | -0.22", "0.25 | 0.158 | 10.1", "0.45 | 0.387 | 11.8", "0.65 | 0.623 | 11.3", "0.9 | 0.887 | 9.66", "1.4 | 1.278 | 5.79", "2.2 | 1.577 | 1.96", "apart | 1.745 | –"]}, "rigid_opening_clean_r2SCAN": {"columns": ["opening_ang", "energy_J_per_m2", "traction_GPa"], "rows": ["0 | 0.0 | -0.07", "0.25 | 0.282 | 18.6", "0.45 | 0.702 | 22.1", "0.65 | 1.141 | 21.2", "0.9 | 1.628 | 17.7", "1.4 | 2.323 | 10.6", "2.2 | 2.871 | 4.16", "apart | 3.151 | –"]}, "run_times": ["r²SCAN relaxation of the crystal, in VASP (1 atoms): 227 s on 16 vCPUs (AMD EPYC).", "a search of cuts and their faces on the learned potential PET-MAD (7 atoms): 66 s on 16 vCPUs (Intel Xeon).", "r²SCAN relaxation of a slab, in VASP (7 atoms): 104 s on 16 vCPUs (AMD EPYC).", "r²SCAN relaxation of a slab, from a shake, in VASP (7 atoms): 236 s on 16 vCPUs (AMD EPYC).", "a search of faces in a wider cell on the learned potential PET-MAD (21 atoms): 143 s on 16 vCPUs (Intel Xeon).", "r²SCAN relaxation of a slab, in VASP, 2 runs (21 atoms): 180 to 5,690 s each on 32 vCPUs (AMD EPYC).", "r²SCAN relaxation of a slab, from a shake, in VASP (21 atoms): 922 s on 32 vCPUs (AMD EPYC).", "a search of a guest's sites on the learned potential PET-MAD (21 atoms): 80 s on 16 vCPUs (Intel Xeon).", "r²SCAN single point of the closed cell, in VASP, 3 runs (21 atoms): 164 to 1,071 s each on 32 vCPUs (AMD EPYC, Intel Xeon).", "r²SCAN single point of a slab, in VASP, 4 runs (21 atoms): 316 to 1,030 s each on 32 vCPUs (AMD EPYC, Intel Xeon).", "r²SCAN single point of a partly opened cut, in VASP, 12 runs (21 atoms): 318 to 887 s each on 32 vCPUs (AMD EPYC, Intel Xeon).", "PBEsol relaxation of the crystal, in VASP (1 atoms): 38 s on 16 vCPUs (AMD EPYC).", "PBEsol single point of the closed cell, in VASP, 2 runs (21 atoms): 495 to 547 s each on 32 vCPUs (AMD EPYC).", "PBEsol single point of a slab, in VASP, 4 runs (21 atoms): 108 to 695 s each on 32 vCPUs (AMD EPYC, Intel Xeon).", "PBEsol single point of a partly opened cut, in VASP, 2 runs (21 atoms): 450 to 466 s each on 32 vCPUs (AMD EPYC).", "RPBE relaxation of the crystal, in VASP (1 atoms): 43 s on 16 vCPUs (AMD EPYC).", "RPBE single point of the closed cell, in VASP, 2 runs (21 atoms): 355 to 544 s each on 32 vCPUs (AMD EPYC, Intel Xeon).", "RPBE single point of a slab, in VASP, 4 runs (21 atoms): 114 to 535 s each on 32 vCPUs (AMD EPYC, Intel Xeon).", "RPBE single point of a partly opened cut, in VASP, 2 runs (21 atoms): 272 to 339 s each on 32 vCPUs (AMD EPYC, Intel Xeon).", "r²SCAN+rVV10 single point of the closed cell, in VASP, 2 runs (21 atoms): 555 to 885 s each on 32 vCPUs (AMD EPYC, Intel Xeon).", "r²SCAN+rVV10 single point of a slab, in VASP, 4 runs (21 atoms): 225 to 930 s each on 32 vCPUs (AMD EPYC, Intel Xeon).", "r²SCAN+rVV10 single point of a partly opened cut, in VASP, 2 runs (21 atoms): 608 to 695 s each on 32 vCPUs (AMD EPYC).", "r²SCAN relaxation of the crystal with its guest, in VASP (21 atoms): 327 s on 32 vCPUs (Intel Xeon)."]}